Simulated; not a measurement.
{"formula": "Ra2CmOsO6", "space_group": "Fm-3m", "property": "magnetic ground state among collinear orders", "method": {"name": "r²SCAN", "program": "dft", "known_error": "On compounds of Ce, Yb and the actinides in our tests, it told rightly whether a magnet has a net moment or is an antiferromagnet in 29 of 41, and gave moments to 30 of 43 that have no magnetic order."}, "notes": ["The moments are spins alone, and a site's is that within a sphere whose radius is about 0.4 of its atom's shortest bond. That holds only a third to three quarters of a 4d or 5d ion's spin.", "The values with spin–orbit coupling rest on a further run, with no atom moved and the spins started along c. All the others leave it out.", "Nearly all the compounds of Cm and Ra from which the hull is built are copies of like elements' compounds, so a missing competing phase is likelier than usual.", "With spin–orbit coupling a gap in r²SCAN is usually too narrow, so it needn't be nearer the real one than the gap without.", "The magnetic orders were compared without spin–orbit coupling, which is strong on Os, and can change which is lowest."], "caution": "Some of these results are doubtful; see the notes after them.", "structure": {"cell": {"a": 8.564}, "sites": [["Ra", "8c", 0.25, 0.25, 0.25], ["Cm", "4a", 0, 0, 0], ["Os", "4b", 0.5, 0.5, 0.5], ["O", "24e", 0.2691, 0, 0]], "relaxed_in": "r²SCAN", "starting_structure": "a guess, made by putting other elements into another crystal's structure, with its cell estimated from like compounds, by learned potentials and a fit to DFT's volumes"}, "values": {"magnetic_order": "ferrimagnetic", "kind_of_order_is_decided_in_this_method": true, "net_moment_μB_per_formula_unit": 4.0, "magnetisation_T": 0.3, "site_moments_μB": {"Cm": 6.26, "Os": -1.34, "O": -0.1}, "with_spin_orbit": {"sizes_of_spin_moments_μB": {"Cm": 6.06, "Os": 1.29}, "net_spin_moment_μB_per_formula_unit": 3.93}, "without_it_on_the_same_k_points": {"sizes_of_spin_moments_μB": {"Cm": 6.26, "Os": 1.34}, "net_spin_moment_μB_per_formula_unit": 4.0}, "list_of_orders": [{"order": "the ground state's order (spins opposed in all of the Cm–Os pairs at 4.28 Å)", "energy_meV_per_magnetic_atom": 0}, {"order": "spins opposed in 2/3 of the Cm–Os pairs at 4.28 Å", "energy_meV_per_magnetic_atom": 5.5}, {"order": "spins opposed in half of the Cm–Os pairs at 4.28 Å", "energy_meV_per_magnetic_atom": 25}, {"order": "spins opposed in 1/3 of the Cm–Os pairs at 4.28 Å", "energy_meV_per_magnetic_atom": 38}]}, "ground_state": {"method": "r²SCAN", "program": "dft", "energy_above_hull_meV_per_atom": 0}, "notes_on_the_results": {"notes": ["By their coarse meshes of k-points, the list's energies can be several meV off.", "Spins are opposed in all of the Cm–Os pairs at 4.28 Å and in none of the Cm–Cm pairs at 6.06 Å. The pairs that O bridges at over 140° are Cm–O–Os at 4.28 Å (180°), all opposed.", "This is the lowest state found from six collinear starts. The list's distances and energies, per Cm or Os atom, are from rougher runs with fewer k-points, on the structure relaxed from parallel spins. Some spins of a parallel start turned over by themselves, so there is no relaxed parallel state to compare with. The list leaves out further states, from +54 up.", "Without a U, the gap in r²SCAN of a compound with moments on an open d shell can be several times too narrow."]}}